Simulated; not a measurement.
{"series": "Core-level shifts of the host's atoms around a guest on a site of C next to Si on a site of C in 4H-SiC", "what_changes": "the guest and the charge, and with them at times the shape or the kind of site", "about": "These values are gathered from the members' own records, and the series may have further members that aren't given here. A pair of members is compared in the methods that have both. The methods disagree on it if two put it in opposite orders, each by more than any stated margin, and it's otherwise too close to tell if one is within that margin. Signs are counted likewise. A percentage is null where the mean size is within the margin. Agreement between methods doesn't show that they're right.", "quantities": [{"quantity": "the C 1s shift of any C that is bonded to H, or else of the defect's own C, or else of the one whose bonds it changes most, or if our count of bonds finds none, of the one within 5.5 Å that has the largest initial-state shift, against its own site in the perfect crystal (or, if it's on none, the mean of the sites), in eV", "methods_and_checks": ["Each is a ΔSCF shift in VASP, with a whole core hole, on r²SCAN's structure in a cell of 160 sites, and is positive for a higher binding energy. A small v is a vacancy. This method missed its lab check: r²SCAN's shifts of hosts' atoms were a mean 56% off those measured for the same bonds at surfaces, at interfaces and in films, mostly too large at charged defects and too small at neutral ones, and its shifts of guests were 89% off. That of Si–H in silicon had the wrong sign, and no metal's line was checked."], "members": [{"member": "B_C–Si_C(+1)", "note": "The C is on or near a site of its own, 3.3 Å from the nearest part of the defect, and has 4 Si at 1.89 to 1.91 Å. It was chosen for its initial-state shift. The site of C that holds Si is of kind 2 of 2, which has 4 Si at 1.89 Å in the perfect crystal. The site of C that holds B is of kind 2 of 2, which has 4 Si at 1.89 Å in the perfect crystal.", "r²SCAN": 0.5, "HSE06": 0.52, "PBEsol": 0.49}, {"member": "B_C–Si_C(-1)", "note": "The C is on or near a site of its own, 3.1 Å from the nearest part of the defect, and has 4 Si at 1.85 to 1.89 Å. It was chosen for its initial-state shift. The site of C that holds Si is of kind 2 of 2, which has 4 Si at 1.89 Å in the perfect crystal. The site of C that holds B is of kind 2 of 2, which has 4 Si at 1.89 Å in the perfect crystal.", "r²SCAN": -0.56, "HSE06": -0.56, "PBEsol": -0.54}, {"member": "Cl_C–Si_C(+1)", "note": "The C is on or near a site of its own, 3.1 Å from the nearest part of the defect, and has 4 Si at 1.82 to 1.91 Å. It was chosen for its initial-state shift. The site of C that holds Cl is of kind 1 of 2, which has 4 Si at 1.88 to 1.90 Å in the perfect crystal. The site of C that holds Si is of kind 2 of 2, which has 4 Si at 1.89 Å in the perfect crystal.", "r²SCAN": 0.75, "HSE06": 0.77, "PBEsol": 0.7}, {"member": "Cl_C–Si_C(+3)", "note": "The C is on or near a site of its own, 3.2 Å from the nearest part of the defect, and has 4 Si at 1.82 to 1.91 Å. It was chosen for its initial-state shift. The site of C that holds Si is of kind 2 of 2, which has 4 Si at 1.89 Å in the perfect crystal. The site of C that holds Cl is of kind 2 of 2, which has 4 Si at 1.89 Å in the perfect crystal.", "r²SCAN": 1.39, "HSE06": 1.4, "PBEsol": 1.35}, {"member": "F_C–Si_C(+1)", "note": "The C is on or near a site of its own, 3.2 Å from the nearest part of the defect, and has 4 Si at 1.86 to 1.92 Å. It was chosen for its initial-state shift. The site of C that holds F is of kind 2 of 2, which has 4 Si at 1.89 Å in the perfect crystal. The site of C that holds Si is of kind 2 of 2, which has 4 Si at 1.89 Å in the perfect crystal.", "r²SCAN": 0.86, "HSE06": 0.87, "PBEsol": 0.82}, {"member": "F_C–Si_C(+3)", "note": "The C is on or near a site of its own, 3.1 Å from the nearest part of the defect, and has 4 Si at 1.81 to 1.92 Å. It was chosen for its initial-state shift. The site of C that holds F is of kind 2 of 2, which has 4 Si at 1.89 Å in the perfect crystal. The site of C that holds Si is of kind 2 of 2, which has 4 Si at 1.89 Å in the perfect crystal.", "r²SCAN": 1.48, "HSE06": 1.5, "PBEsol": 1.42}, {"member": "F_C–Si_C(-1)", "note": "The C is on or near a site of its own, 3.9 Å from the nearest part of the defect, and has 4 Si at 1.83 to 1.90 Å. It was chosen for its initial-state shift. The site of C that holds F is of kind 2 of 2, which has 4 Si at 1.89 Å in the perfect crystal. The site of C that holds Si is of kind 2 of 2, which has 4 Si at 1.89 Å in the perfect crystal.", "r²SCAN": -0.74, "HSE06": -0.78, "PBEsol": -0.68}, {"member": "N_C–Si_C(+1)", "note": "The C is on or near a site of its own, 3.0 Å from the nearest part of the defect, and has 4 Si at 1.88 to 1.91 Å. It was chosen for its initial-state shift. The site of C that holds Si is of kind 2 of 2, which has 4 Si at 1.89 Å in the perfect crystal. The site of C that holds N is of kind 1 of 2, which has 4 Si at 1.88 to 1.90 Å in the perfect crystal.", "r²SCAN": 0.56, "HSE06": 0.58, "PBEsol": 0.55}, {"member": "N_C–Si_C(-1)", "note": "The C is on or near a site of its own, 3.0 Å from the nearest part of the defect, and has 4 Si at 1.85 to 1.90 Å. It was chosen for its initial-state shift. The site of C that holds N is of kind 2 of 2, which has 4 Si at 1.89 Å in the perfect crystal. The site of C that holds Si is of kind 1 of 2, which has 4 Si at 1.88 to 1.90 Å in the perfect crystal.", "r²SCAN": -0.83, "HSE06": -0.87, "PBEsol": -0.74}, {"member": "O_C–Si_C(+2)", "note": "The C is on or near a site of its own, 3.2 Å from the nearest part of the defect, and has 4 Si at 1.83 to 1.94 Å. It was chosen for its initial-state shift. The site of C that holds O is of kind 1 of 2, which has 4 Si at 1.88 to 1.90 Å in the perfect crystal. The site of C that holds Si is of kind 2 of 2, which has 4 Si at 1.89 Å in the perfect crystal.", "r²SCAN": 1.1, "HSE06": 1.11, "PBEsol": 1.05}, {"member": "O_C–Si_C(0)", "note": "The C is on or near a site of its own, 3.1 Å from the nearest part of the defect, and has 4 Si at 1.91 to 1.92 Å. It was chosen for its initial-state shift. The site of C that holds O is of kind 2 of 2, which has 4 Si at 1.89 Å in the perfect crystal. The site of C that holds Si is of kind 2 of 2, which has 4 Si at 1.89 Å in the perfect crystal.", "r²SCAN": 0.34, "HSE06": 0.35, "PBEsol": 0.33}, {"member": "P_C–Si_C(+1)", "note": "The C is on or near a site of its own, 3.1 Å from the nearest part of the defect, and has 4 Si at 1.87 to 1.91 Å. It was chosen for its initial-state shift. The site of C that holds P is of kind 1 of 2, which has 4 Si at 1.88 to 1.90 Å in the perfect crystal. The site of C that holds Si is of kind 2 of 2, which has 4 Si at 1.89 Å in the perfect crystal.", "r²SCAN": 0.47, "HSE06": 0.49, "PBEsol": 0.46}, {"member": "S_C–Si_C(+2)", "note": "The C is on or near a site of its own, 3.1 Å from the nearest part of the defect, and has 4 Si at 1.84 to 1.90 Å. It was chosen for its initial-state shift. The site of C that holds Si is of kind 2 of 2, which has 4 Si at 1.89 Å in the perfect crystal. The site of C that holds S is of kind 2 of 2, which has 4 Si at 1.89 Å in the perfect crystal.", "r²SCAN": 0.94, "HSE06": 0.95, "PBEsol": 0.91}, {"member": "S_C–Si_C(0)", "note": "The C is on or near a site of its own, 3.2 Å from the nearest part of the defect, and has 4 Si at 1.84 to 1.90 Å. It was chosen for its initial-state shift. The site of C that holds S is of kind 1 of 2, which has 4 Si at 1.88 to 1.90 Å in the perfect crystal. The site of C that holds Si is of kind 2 of 2, which has 4 Si at 1.89 Å in the perfect crystal. Another C's initial-state shift in r²SCAN is the other way, -0.23 eV against this one's +0.35.", "r²SCAN": 0.32, "HSE06": 0.33, "PBEsol": 0.28}], "agreement": {"margin": 0.1, "all methods": {"on_each_member's_sign": {"agree": 14, "disagree": 0}, "on_each_pair's_order": {"agree": 83, "disagree": 0, "too_close_to_tell": 8}}, "HSE06 against r²SCAN": {"on_each_member's_sign": {"agree": 14, "disagree": 0}, "on_each_pair's_order": {"agree": 83, "disagree": 0, "too_close_to_tell": 8}, "mean_difference": 0.00571, "mean_absolute_difference_as_percent_of_the_mean_size": 2.2, "mean_absolute_difference_in_changes_between_members_as_percent_of_their_mean_size": 2.3}, "PBEsol against r²SCAN": {"on_each_member's_sign": {"agree": 14, "disagree": 0}, "on_each_pair's_order": {"agree": 84, "disagree": 0, "too_close_to_tell": 7}, "mean_difference": -0.0129, "mean_absolute_difference_as_percent_of_the_mean_size": 4.8, "mean_absolute_difference_in_changes_between_members_as_percent_of_their_mean_size": 5.6}}}, {"quantity": "the Si 2p shift of the defect's own Si, or else of the one whose bonds it changes most, or if our count of bonds finds none, of the one within 5.5 Å that has the largest initial-state shift, against its own site in the perfect crystal (or, if it's on none, the mean of the sites), in eV", "methods_and_checks": ["Each is a ΔSCF shift in VASP, with a whole core hole, on r²SCAN's structure in a cell of 160 sites, and is positive for a higher binding energy. A small v is a vacancy. This method missed its lab check: r²SCAN's shifts of hosts' atoms were a mean 56% off those measured for the same bonds at surfaces, at interfaces and in films, mostly too large at charged defects and too small at neutral ones, and its shifts of guests were 89% off. That of Si–H in silicon had the wrong sign, and no metal's line was checked. In our tests on a few gas molecules, the frozen core of this PAW file for Si made Si 2p shifts about 10% larger than all-electron ΔSCF's in PySCF with bonds to F or Cl, and about 20% with bonds to O."], "members": [{"member": "B_C–Si_C(-1)", "note": "The Si is part of the defect itself, on no site of Si's own or sharing one, and has 4 Si at 2.14 to 2.15 Å. The site of C that holds Si is of kind 2 of 2, which has 4 Si at 1.89 Å in the perfect crystal. The site of C that holds B is of kind 2 of 2, which has 4 Si at 1.89 Å in the perfect crystal.", "r²SCAN": -3.61, "HSE06": -3.57, "PBEsol": -3.28}, {"member": "Cl_C–Si_C(+1)", "note": "The Si is part of the defect itself, on no site of Si's own or sharing one, and has 4 Si at 2.13 to 2.17 Å. The site of C that holds Cl is of kind 1 of 2, which has 4 Si at 1.88 to 1.90 Å in the perfect crystal. The site of C that holds Si is of kind 2 of 2, which has 4 Si at 1.89 Å in the perfect crystal. Another Si's initial-state shift in r²SCAN is the other way, +1.31 eV against this one's -2.19.", "r²SCAN": -2.49, "HSE06": -2.45, "PBEsol": -2.2}, {"member": "Cl_C–Si_C(+3)", "note": "The Si is part of the defect itself, on no site of Si's own or sharing one, and has 4 Si at 2.12 to 2.17 Å. The site of C that holds Si is of kind 2 of 2, which has 4 Si at 1.89 Å in the perfect crystal. The site of C that holds Cl is of kind 2 of 2, which has 4 Si at 1.89 Å in the perfect crystal. Another Si's initial-state shift in r²SCAN is the other way, +2.03 eV against this one's -1.51.", "r²SCAN": -1.8, "HSE06": -1.75, "PBEsol": -1.53}, {"member": "F_C–Si_C(+1)", "note": "The Si is part of the defect itself, on no site of Si's own or sharing one, and has 4 Si at 2.17 to 2.21 Å. The site of C that holds F is of kind 2 of 2, which has 4 Si at 1.89 Å in the perfect crystal. The site of C that holds Si is of kind 2 of 2, which has 4 Si at 1.89 Å in the perfect crystal. Another Si's initial-state shift in r²SCAN is the other way, +1.51 eV against this one's -2.06.", "r²SCAN": -2.42, "HSE06": -2.37, "PBEsol": -2.15}, {"member": "F_C–Si_C(+3)", "note": "The Si is part of the defect itself, on no site of Si's own or sharing one, and has 4 Si at 2.13 to 2.20 Å. The site of C that holds F is of kind 2 of 2, which has 4 Si at 1.89 Å in the perfect crystal. The site of C that holds Si is of kind 2 of 2, which has 4 Si at 1.89 Å in the perfect crystal. Another Si's initial-state shift in r²SCAN is the other way, +2.06 eV against this one's -1.39.", "r²SCAN": -1.68, "HSE06": -1.63, "PBEsol": -1.41}, {"member": "F_C–Si_C(-1)", "note": "The Si is part of the defect itself, on no site of Si's own or sharing one, and has 4 Si at 2.17 to 2.21 Å. The site of C that holds F is of kind 2 of 2, which has 4 Si at 1.89 Å in the perfect crystal. The site of C that holds Si is of kind 2 of 2, which has 4 Si at 1.89 Å in the perfect crystal.", "r²SCAN": -3.23, "HSE06": -3.18, "PBEsol": -2.93}, {"member": "N_C–Si_C(+1)", "note": "The Si is part of the defect itself, on no site of Si's own or sharing one, and has 4 Si at 2.14 to 2.16 Å. The site of C that holds Si is of kind 2 of 2, which has 4 Si at 1.89 Å in the perfect crystal. The site of C that holds N is of kind 1 of 2, which has 4 Si at 1.88 to 1.90 Å in the perfect crystal.", "r²SCAN": -2.68, "HSE06": -2.64, "PBEsol": -2.39}, {"member": "N_C–Si_C(-1)", "note": "The Si is part of the defect itself, on no site of Si's own or sharing one, and has 4 Si at 2.16 to 2.21 Å. The site of C that holds N is of kind 2 of 2, which has 4 Si at 1.89 Å in the perfect crystal. The site of C that holds Si is of kind 1 of 2, which has 4 Si at 1.88 to 1.90 Å in the perfect crystal.", "r²SCAN": -3.44, "HSE06": -3.41, "PBEsol": -3.12}, {"member": "O_C–Si_C(+2)", "note": "The Si is part of the defect itself, on no site of Si's own or sharing one, and has 4 Si at 2.14 to 2.18 Å. The site of C that holds O is of kind 1 of 2, which has 4 Si at 1.88 to 1.90 Å in the perfect crystal. The site of C that holds Si is of kind 2 of 2, which has 4 Si at 1.89 Å in the perfect crystal. Another Si's initial-state shift in r²SCAN is the other way, +1.90 eV against this one's -1.92.", "r²SCAN": -2.19, "HSE06": -2.14, "PBEsol": -1.91}, {"member": "O_C–Si_C(0)", "note": "The Si is part of the defect itself, on no site of Si's own or sharing one, and has 4 Si at 2.17 to 2.21 Å. The site of C that holds O is of kind 2 of 2, which has 4 Si at 1.89 Å in the perfect crystal. The site of C that holds Si is of kind 2 of 2, which has 4 Si at 1.89 Å in the perfect crystal.", "r²SCAN": -2.87, "HSE06": -2.82, "PBEsol": -2.58}, {"member": "P_C–Si_C(+1)", "note": "The Si is part of the defect itself, on no site of Si's own or sharing one, and has 4 Si at 2.14 to 2.15 Å. The site of C that holds P is of kind 1 of 2, which has 4 Si at 1.88 to 1.90 Å in the perfect crystal. The site of C that holds Si is of kind 2 of 2, which has 4 Si at 1.89 Å in the perfect crystal.", "r²SCAN": -2.65, "HSE06": -2.61, "PBEsol": -2.36}, {"member": "S_C–Si_C(+2)", "note": "The Si is part of the defect itself, on no site of Si's own or sharing one, and has 4 Si at 2.13 to 2.16 Å. The site of C that holds Si is of kind 2 of 2, which has 4 Si at 1.89 Å in the perfect crystal. The site of C that holds S is of kind 2 of 2, which has 4 Si at 1.89 Å in the perfect crystal. Another Si's initial-state shift in r²SCAN is the other way, +1.41 eV against this one's -1.94.", "r²SCAN": -2.24, "HSE06": -2.19, "PBEsol": -1.96}, {"member": "S_C–Si_C(0)", "note": "The Si is part of the defect itself, on no site of Si's own or sharing one, and has 4 Si at 2.14 to 2.16 Å. The site of C that holds S is of kind 1 of 2, which has 4 Si at 1.88 to 1.90 Å in the perfect crystal. The site of C that holds Si is of kind 2 of 2, which has 4 Si at 1.89 Å in the perfect crystal.", "r²SCAN": -2.82, "HSE06": -2.78, "PBEsol": -2.54}], "agreement": {"margin": 0.1, "all methods": {"on_each_member's_sign": {"agree": 13, "disagree": 0}, "on_each_pair's_order": {"agree": 74, "disagree": 0, "too_close_to_tell": 4}}, "HSE06 against r²SCAN": {"on_each_member's_sign": {"agree": 13, "disagree": 0}, "on_each_pair's_order": {"agree": 74, "disagree": 0, "too_close_to_tell": 4}, "mean_difference": 0.0446, "mean_absolute_difference_as_percent_of_the_mean_size": 1.7, "mean_absolute_difference_in_changes_between_members_as_percent_of_their_mean_size": 1.0}, "PBEsol against r²SCAN": {"on_each_member's_sign": {"agree": 13, "disagree": 0}, "on_each_pair's_order": {"agree": 74, "disagree": 0, "too_close_to_tell": 4}, "mean_difference": 0.289, "mean_absolute_difference_as_percent_of_the_mean_size": 11.0, "mean_absolute_difference_in_changes_between_members_as_percent_of_their_mean_size": 2.9}}}]}